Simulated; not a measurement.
{"formula": "RbF4", "space_group": "P1", "property": "band gap", "method": {"name": "HSE06, without phonons or spin–orbit coupling, but for the values that name the coupling", "program": "dft", "known_error": "In our tests on 150 semiconductors to which it gave 1 to 4 eV, HSE06 missed the measured gap by 0.3 eV on average, and was up to about 1 eV too narrow in ionic ones."}, "notes": ["Coordinates of k are in the reciprocal axes of the conventional cell.", "The remaining notes are on the crystal's structure and ground state.", "DFT overbinds the F₃⁻ ion. In our test of the free ion, F⁻ and F₂ bind by 1.03 eV in CCSD(T), but by 1.76 in r²SCAN and 1.24 in HSE06. So a crystal that holds it can seem more stable than it is, by about that difference for each ion. In our tests on three salts of Br₃⁻ and I₃⁻, which are measured from the solid halogens, r²SCAN and HSE06 differed by under 0.1 eV, against 0.6 to 0.7 for those of F₃⁻."], "structure": {"cell": {"a": 4.538, "b": 5.398, "c": 7.608, "alpha": 89.14, "beta": 86.66, "gamma": 75.08}, "sites": [["Rb", "1a", 0, 0, 0], ["Rb", "1a", 0.4532, 0.6366, 0.4829], ["F", "1a", 0.2203, 0.2972, 0.7153], ["F", "1a", 0.2209, 0.3146, 0.2434], ["F", "1a", 0.4744, 0.0157, 0.2236], ["F", "1a", 0.5254, 0.0738, 0.7002], ["F", "1a", 0.5042, 0.4926, 1.0114], ["F", "1a", 0.6677, 0.6119, 0.8736], ["F", "1a", 0.878, 0.7997, 0.6841], ["F", "1a", 0.9746, 0.6117, 0.2584]], "relaxed_in": "r²SCAN", "starting_structure": "a guess, made by putting other elements into another crystal's structure, and relaxing or resizing it with learned potentials"}, "values": {"band_gap_eV": 3.83, "gap_type": "direct", "valence_top_at": "zone-boundary point k = (0, 0.5, 0.5)", "conduction_bottom_at": "zone-boundary point k = (0, 0.5, 0.5)", "least_direct_gap_eV": 3.83, "band_gap_with_spin_orbit_eV": 3.81}, "ground_state": {"method": "r²SCAN", "program": "dft", "energy_above_hull_meV_per_atom": 12, "band_gap_eV": 2.69, "magnetic_order": "none"}, "notes_on_the_results": {"notes": ["The valence bands are as high at the zone-boundary point k = (0.5, 0, 0), to within 0.01 eV.", "The gap with spin–orbit coupling is HSE06's, less the 0.02 eV that the coupling takes from the gap in r²SCAN on this structure."]}, "run_times": {"this_property": ["HSE06 single point with band energies (10 atoms, 60 k-points, bands at 9 k-points): 24 s on 16 vCPUs (Intel Xeon).", "r²SCAN+SOC single point with band energies (10 atoms, 60 k-points, with a search for the band edges over many further k-points): 34 s on 16 vCPUs (Intel Xeon).", "Together these used 15 vCPU-minutes.", "Of these, the runs added for a study of the band edges with spin–orbit coupling (methods run: r²SCAN+SOC) used 9.1 vCPU-minutes.", "A calculation may also rest on runs that weren't added for it."]}}